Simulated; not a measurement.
{"series": "O replaced by S, on a rearranged form of bare monoclinic HfO₂(001)", "what_changes": "the coverage", "about": "These values are gathered from the members' own records, and the series may have further members that aren't given here. A pair of members is compared in the methods that have both. The methods disagree on it if two put it in opposite orders, each by more than any stated margin, and it's otherwise too close to tell if one is within that margin. Signs are counted likewise. A percentage is null where the mean size is within the margin. Agreement between methods doesn't show that they're right.", "quantities": [{"quantity": "the mean energy of O(surface) + H₂S(g) → S(surface) + H₂O(g), in eV", "methods_and_checks": ["r²SCAN+rVV10, on the lowest structures that a search on learned potentials and DFT's relaxations found. A mean or a change counts from the starting surface. RPBE, rev-vdW-DF2 and HSE06 are single points on the r²SCAN+rVV10 structures and lattice, and of those only rev-vdW-DF2 has dispersion. The cell keeps the untreated lattice, so a modified layer can be strained. Energies have no zero-point, thermal or spin–orbit terms, and none is a barrier. These values haven't been checked against measurements. The starting surface is a rearranged form, which a search with nothing added found below the surface as it was first made."], "members": [{"member": "0.9 per nm², or 1/4 for each (1×1) cell of the unreconstructed face", "note": "The added atoms lie on the surface, and break none of its back bonds.", "r²SCAN+rVV10": -0.37, "RPBE": -0.13, "rev-vdW-DF2": -0.28, "HSE06": -0.3}, {"member": "2.8 per nm², or 3/4 for each (1×1) cell of the unreconstructed face", "note": "The added atoms lie on the surface, and break none of its back bonds. New bonds among the surface's own atoms: 1 Hf–O.", "r²SCAN+rVV10": -0.28, "RPBE": -0.09, "rev-vdW-DF2": -0.21, "HSE06": -0.24}, {"member": "5.7 per nm², or 3/2 for each (1×1) cell of the unreconstructed face", "note": "Back bonds broken in the cell, besides those of the atoms that were exchanged: 2. Added atoms that lie beneath a neighbour: 0. New bonds among the surface's own atoms: 1 Hf–O. These changes count from the rearranged start. Of the back bonds of the surface as it was first made it breaks fewer (none), so some may only undo that rearrangement.", "r²SCAN+rVV10": -0.07, "RPBE": 0.11, "rev-vdW-DF2": -0.02, "HSE06": -0.04}, {"member": "8.5 per nm², or 9/4 for each (1×1) cell of the unreconstructed face", "note": "Back bonds broken in the cell, besides those of the atoms that were exchanged: 1. Added atoms that lie beneath a neighbour: 1. Atoms other than H, N, O, S and halogens that lie over 1.2 Å from the starting places that they best match: 2 Hf (up to 1.4 Å). New bonds among the surface's own atoms: 2 Hf–O.", "r²SCAN+rVV10": 0.22, "RPBE": 0.39, "rev-vdW-DF2": 0.25, "HSE06": 0.24}, {"member": "11.4 per nm², or 3 for each (1×1) cell of the unreconstructed face", "note": "Back bonds broken in the cell, besides those of the atoms that were exchanged: 6. Added atoms that lie beneath a neighbour: 0. Atoms other than H, N, O, S and halogens that lie over 1.2 Å from the starting places that they best match: 3 Hf (up to 2.1 Å). New bonds among the surface's own atoms: 2 Hf–O.", "r²SCAN+rVV10": 0.38, "RPBE": 0.5, "rev-vdW-DF2": 0.37, "HSE06": 0.35}], "agreement": {"margin": 0.03, "all methods": {"on_each_member's_sign": {"agree": 4, "disagree": 1}, "on_each_pair's_order": {"agree": 10, "disagree": 0}}, "RPBE against r²SCAN+rVV10": {"on_each_member's_sign": {"agree": 4, "disagree": 1}, "on_each_pair's_order": {"agree": 10, "disagree": 0}, "mean_difference": 0.18, "mean_absolute_difference_as_percent_of_the_mean_size": 68.2, "mean_absolute_difference_in_changes_between_members_as_percent_of_their_mean_size": 13.0}, "rev-vdW-DF2 against r²SCAN+rVV10": {"on_each_member's_sign": {"agree": 4, "disagree": 0, "too_close_to_tell": 1}, "on_each_pair's_order": {"agree": 10, "disagree": 0}, "mean_difference": 0.046, "mean_absolute_difference_as_percent_of_the_mean_size": 18.9, "mean_absolute_difference_in_changes_between_members_as_percent_of_their_mean_size": 12.0}, "HSE06 against r²SCAN+rVV10": {"on_each_member's_sign": {"agree": 5, "disagree": 0}, "on_each_pair's_order": {"agree": 10, "disagree": 0}, "mean_difference": 0.026, "mean_absolute_difference_as_percent_of_the_mean_size": 14.4, "mean_absolute_difference_in_changes_between_members_as_percent_of_their_mean_size": 11.0}}}, {"quantity": "the rise of the vacuum level over the slab's inside, in eV", "methods_and_checks": [{"for": ["0.9 per nm², or 1/4 for each (1×1) cell of the unreconstructed face", "2.8 per nm², or 3/4 for each (1×1) cell of the unreconstructed face"], "about": "r²SCAN+rVV10, on the lowest structures that a search on learned potentials and DFT's relaxations found. A mean or a change counts from the starting surface. RPBE, rev-vdW-DF2 and HSE06 are single points on the r²SCAN+rVV10 structures and lattice, and of those only rev-vdW-DF2 has dispersion. The cell keeps the untreated lattice, so a modified layer can be strained. Energies have no zero-point, thermal or spin–orbit terms, and none is a barrier. These values haven't been checked against measurements. The starting surface is a rearranged form, which a search with nothing added found below the surface as it was first made."}, {"for": ["5.7 per nm², or 3/2 for each (1×1) cell of the unreconstructed face", "8.5 per nm², or 9/4 for each (1×1) cell of the unreconstructed face", "11.4 per nm², or 3 for each (1×1) cell of the unreconstructed face"], "about": "r²SCAN+rVV10, on the lowest structures that a search on learned potentials and DFT's relaxations found. A mean or a change counts from the starting surface. RPBE, rev-vdW-DF2 and HSE06 are single points on the r²SCAN+rVV10 structures and lattice, and of those only rev-vdW-DF2 has dispersion. The cell keeps the untreated lattice, so a modified layer can be strained. Energies have no zero-point, thermal or spin–orbit terms, and none is a barrier. These values haven't been checked against measurements. The starting surface is a rearranged form, which a search with nothing added found below the surface as it was first made. A rebuilt layer's shift of levels depends on the structure that its search ended in, which all the methods share. In 76 such layers a second search moved it by a mean 22% (0.24 eV) in r²SCAN+rVV10, and by up to 2 eV, with a change of sign. It moved 78 plain overlayers' shifts by a mean 4%, and seven of those by 0.05 to 0.5 eV."}], "members": [{"member": "0.9 per nm², or 1/4 for each (1×1) cell of the unreconstructed face", "r²SCAN+rVV10": 0.13, "RPBE": 0.14, "rev-vdW-DF2": 0.12, "HSE06": 0.12}, {"member": "2.8 per nm², or 3/4 for each (1×1) cell of the unreconstructed face", "r²SCAN+rVV10": 0.53, "RPBE": 0.54, "rev-vdW-DF2": 0.47, "HSE06": 0.53}, {"member": "5.7 per nm², or 3/2 for each (1×1) cell of the unreconstructed face", "r²SCAN+rVV10": 0.88, "RPBE": 0.88, "rev-vdW-DF2": 0.76, "HSE06": 0.88}, {"member": "8.5 per nm², or 9/4 for each (1×1) cell of the unreconstructed face", "r²SCAN+rVV10": 0.91, "RPBE": 0.91, "rev-vdW-DF2": 0.77, "HSE06": 0.92}, {"member": "11.4 per nm², or 3 for each (1×1) cell of the unreconstructed face", "r²SCAN+rVV10": 0.39, "RPBE": 0.42, "rev-vdW-DF2": 0.3, "HSE06": 0.35}], "agreement": {"margin": 0.03, "all methods": {"on_each_member's_sign": {"agree": 5, "disagree": 0}, "on_each_pair's_order": {"agree": 9, "disagree": 0, "too_close_to_tell": 1}}, "RPBE against r²SCAN+rVV10": {"on_each_member's_sign": {"agree": 5, "disagree": 0}, "on_each_pair's_order": {"agree": 9, "disagree": 0, "too_close_to_tell": 1}, "mean_difference": 0.01, "mean_absolute_difference_as_percent_of_the_mean_size": 1.8, "mean_absolute_difference_in_changes_between_members_as_percent_of_their_mean_size": 3.4}, "rev-vdW-DF2 against r²SCAN+rVV10": {"on_each_member's_sign": {"agree": 5, "disagree": 0}, "on_each_pair's_order": {"agree": 9, "disagree": 0, "too_close_to_tell": 1}, "mean_difference": -0.084, "mean_absolute_difference_as_percent_of_the_mean_size": 14.8, "mean_absolute_difference_in_changes_between_members_as_percent_of_their_mean_size": 15.6}, "HSE06 against r²SCAN+rVV10": {"on_each_member's_sign": {"agree": 5, "disagree": 0}, "on_each_pair's_order": {"agree": 9, "disagree": 0, "too_close_to_tell": 1}, "mean_difference": -0.008, "mean_absolute_difference_as_percent_of_the_mean_size": 2.1, "mean_absolute_difference_in_changes_between_members_as_percent_of_their_mean_size": 5.4}}}]}